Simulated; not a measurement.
{"reaction": "Ir(C2H4)2Cp + CH3OH → Ir(C2H4)2(CH3O) + CpH", "what": "Protolysis in the gas: the CH3O of CH3OH takes the place of Cp on Ir, and that leaves with its H.", "abbreviations": {"CpH": "cyclopentadiene, C5H6", "Cp": "cyclopentadienyl, C5H5"}, "about": "One reaction of two uncharged molecules in the gas. The first is a precursor for atomic layer or chemical vapour deposition, a fragment of one or the product of its earlier exchanges, and the other a co-reactant, etchant, by-product or radical that it may meet. Such reactions run where doses overlap, and are only analogues of those on a surface. The reaction was listed by rule, so the same pair may react faster in another way, and its molecules may never have been made. Each is taken as a monomer, though some, such as BH3 and many of Al's, dimerise. Formulas show which atoms are joined, and no multiple bonds.", "method": {"program": "PySCF 2.15.1, in Gaussian basis sets with density fitting. Elements beyond Kr have scalar-relativistic core potentials, and lighter ones no relativity.", "search": "The learned potential OrbMol-v2 searched each molecule's shapes, conformers and spins. It sought the path from random guesses with the bonds half made, and by drawing the free molecules together, and followed each saddle down on both sides. Isomers of one complex are taken to interconvert freely.", "structures": "The lowest few forms of each molecule and the lowest path's saddles were relaxed in ωB97X-D3(BJ), in def2-TZVP with def2-SVP on C and H. So were that path's intermediates, and the reactants' complex and the deepest one where the potential binds them by over 34 kJ/mol, in one whole spin. That functional also gave the harmonic vibrations (by finite differences), the dipoles, the Mayer bond orders and the Hirshfeld charges, whose free atoms are spherical, spin-restricted Hartree–Fock ones.", "energies": "Single points on those structures in def2-TZVPD, with no counterpoise correction. ωB97M-V is the main method, and each molecule has the spin that is lowest in it. Open shells are unrestricted, and so is a singlet saddle, pair's complex or molecule with a partly filled d shell, where ωB97X-D3(BJ) finds that lower. Those states were tested for stability only in that functional, from which the others start. The d⁰ molecules of Cr, Ru and Os were tested too, unless a doubt says otherwise, but are taken as open shells only where all four functionals prefer that by 8 kJ/mol or more, since exact exchange favours it. Other singlet molecules are restricted and untested. r²SCAN has no exact exchange, and usually puts barriers too low. Spin–orbit coupling is left out, but for the levels of free O, OH and halogen atoms, which are from separate first-order PBE0 runs in our DFT code.", "thermal_terms": "Ideal gases at 1 bar, of rigid rotors with unscaled harmonic vibrations, each in one conformer. The entropy of modes under about 100 cm⁻¹ is damped by Grimme's formula. All the methods share these terms.", "rates": "Transition-state theory from the free reactants over each saddle, with Eckart's tunnelling. That is in series with their meeting, as hard spheres 5 Å across, and with the products' parting, by detailed balance with such a meeting (or for a single product, with its falling apart at kT/h). They're forward rates, in the limit of high pressure, with any complex in a steady state. An error of 10 kJ/mol changes one eightfold at 300 °C. The shared entropies' error can be tenfold too, and isn't in the spread."}, "known_errors": ["Against measurements on small molecules, ωB97M-V missed three of our five marks. Its reaction enthalpies are off by 7 kJ/mol on average (8%) in 27 cases with no transition metal, which passed, and by 20 (24%) in 14 with one, which missed. Its 16 rates of abstraction are off threefold on average, which passed. Its 12 other rates are off twentyfold, and their changes between like cases by 106%, which missed. The worst are its only two of transition metals: Ti(NMe2)4 with NH3 is ten million times too slow, for no known reason, and Fe(CO)4 with H2, which changes spin, 20,000 times too fast. Its 20 activation energies are off by 7 kJ/mol (42%), which missed. In that order CCSD(T), which lacks that Ti case, is off by 6%, 16%, elevenfold, eightfold and 21%. Four more cases have no calculated rate. Nearly all the rates are of silanes and germanes, and none is of Mo, W, Ru, Rh or Ir, nor of an exchange between centres, a silylation, an addition to an oxo or a transfer of O.", "In 47 random cases with a rate, most of them small, a separate search from other random starts gave one over ten times higher in 1 (2%), by 300,000 times, and over ten times lower in 2.", "DFT refines only the potential's lowest saddle for a stage, unless that fails. "], "molecules": {"Ir(C2H4)2Cp": {"spin": "singlet", "reacting_bonds": ["Ir–C 2.19 Å, order 0.46; summed over that group's 5 donor atoms, 1.98"], "charges_e": ["Ir +0.20"], "dipole_D": 1.51, "symmetry_number": 1}, "CH3OH": {"spin": "singlet", "reacting_bonds": ["H–O 0.96 Å, order 0.98"], "dipole_D": 1.78, "symmetry_number": 1}, "Ir(C2H4)2(CH3O)": {"spin": "singlet", "reacting_bonds": ["Ir–O 1.92 Å, order 0.78"], "charges_e": ["Ir +0.32"], "dipole_D": 1.19, "symmetry_number": 1}, "CpH": {"spin": "singlet", "reacting_bonds": ["H–C 1.11 Å, order 0.92"], "dipole_D": 0.49, "symmetry_number": 2}}, "reaction_enthalpy_at_298_K_kJ_mol": {"ωB97M-V": 199.8, "PW6B95-D3(BJ)": 193.2, "PBE0-D3(BJ)": 194.7, "r²SCAN-D4": 173.8, "range": "26.0 kJ/mol, 14% of their mean size", "signs": "agree"}, "of_which_zero_point_kJ_mol": -4.8, "reaction_entropy_at_298_K_J_mol_K": 21.9, "ωB97M-V_reaction_free_energy_at_1_bar_kJ_mol": {"100 °C": 191.6, "200 °C": 189.4, "300 °C": 187.2, "400 °C": 185.1}, "paths": [{"whole_spin": "singlet", "tries": 232, "path": "The lowest found. A lower one may exist.", "stages": [{"saddle_between": "the reactants' complex and the products' complex, by descents on the potential, whose saddle is like this one", "imaginary_mode_cm-1": "693i", "enthalpy_over_the_free_reactants_at_298_K_kJ_mol": {"ωB97M-V": 127.4, "PW6B95-D3(BJ)": 124.0, "PBE0-D3(BJ)": 115.1, "r²SCAN-D4": 86.8, "range": "40.6 kJ/mol, 36% of their mean size", "signs": "agree"}, "of_which_zero_point_kJ_mol": -4.7, "entropy_at_298_K_J_mol_K": -184.2, "parting": ["Ir–C 2.31 Å, order 0.39; summed over that group's 5 donor atoms, 0.75", "H–O 1.38 Å, order 0.25"], "forming": ["Ir–O 2.03 Å, order 0.48", "H–C 1.25 Å, order 0.63"], "charge_on_the_first_reactants_atoms_e": 0.05, "structure_Å": "Ir 0.00 0.00 0.00; C 0.07 -2.09 0.03; H 0.06 -2.43 1.07; H 0.88 -2.52 -0.56; C -1.13 -1.66 -0.60; H -2.09 -1.72 -0.08; H -1.22 -1.76 -1.69; C 1.30 -0.12 -1.65; H 1.49 -1.15 -1.98; H 2.22 0.46 -1.49; C 0.10 0.52 -2.04; H -0.62 -0.02 -2.66; H 0.07 1.60 -2.19; C 1.27 1.80 1.49; H 2.25 1.38 1.73; C 0.82 2.15 0.22; H 1.47 2.24 -0.66; C -0.48 2.81 0.36; H -1.09 3.18 -0.46; C -0.79 2.87 1.69; H -1.71 3.26 2.12; C 0.24 2.15 2.46; H 0.48 2.38 3.50; C -1.87 -0.84 2.32; H -1.78 -1.93 2.17; H -2.00 -0.67 3.41; H -2.78 -0.48 1.81; O -0.72 -0.16 1.89; H -0.33 1.03 2.47"}], "lowest_complexes_found": [{"what": "the products' complex", "enthalpy_over_the_free_reactants_at_298_K_kJ_mol": {"ωB97M-V": 95.5, "PW6B95-D3(BJ)": 93.2, "PBE0-D3(BJ)": 88.4, "r²SCAN-D4": 59.7, "range": "35.8 kJ/mol, 43% of their mean size", "signs": "agree"}, "entropy_at_298_K_J_mol_K": -179.5, "parting": ["Ir–C 2.23 Å, order 0.51; summed over that group's 5 donor atoms, 1.09", "H–O 4.82 Å, order 0.00"], "forming": ["Ir–O 1.97 Å, order 0.72", "H–C 1.11 Å, order 0.91"], "charge_on_the_first_reactants_atoms_e": 0.17}]}], "rates": {"°C": [100, 200, 300, 400], "log10_rate_constant_cm3_per_molecule_and_s": {"ωB97M-V": [-36.3, -30.5, -27.3, -25.4], "PW6B95-D3(BJ)": [-35.4, -29.9, -27.0, -25.1], "PBE0-D3(BJ)": [-35.6, -29.8, -26.4, -24.5], "r²SCAN-D4": [-32.7, -27.5, -24.2, -22.4], "range": [3.6, 3.0, 3.1, 3.0]}, "ωB97M-V_log10_chance_per_collision": [-27.0, -21.2, -18.0, -16.1], "ωB97M-V_limited_at_300_°C_by": "a saddle", "ωB97M-V_tunnelling_factor_at_the_highest_saddle": [1.0, 1.0, 1.0, 1.0]}, "run_times": ["search over shapes, conformers and spins, with the learned potential OrbMol-v2, 4 runs (6 to 23 atoms): 12 to 173 s each on 4 vCPUs (AMD EPYC).", "ωB97X-D3(BJ) relaxations and vibrations, and single points in four functionals, in PySCF, 2 runs (18 to 23 atoms): 1,280 to 2,157 s each on 8 vCPUs (AMD EPYC).", "ωB97X-D3(BJ) relaxations and vibrations, and single points in four functionals, in PySCF, 2 runs (6 to 11 atoms): 31 to 154 s each on 4 vCPUs (AMD EPYC).", "search for a reaction's path, with the learned potential OrbMol-v2, 2 runs (29 atoms): 2,197 to 2,471 s each on 16 vCPUs (AMD EPYC).", "ωB97X-D3(BJ) saddle search and vibrations, and single points in four functionals, in PySCF (29 atoms): 2,193 s on 16 vCPUs (AMD EPYC).", "ωB97X-D3(BJ) relaxation of a complex, its vibrations, and single points in four functionals, in PySCF (29 atoms): 2,863 s on 16 vCPUs (AMD EPYC)."]}